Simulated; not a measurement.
{"reaction": "RhH(PF3)3 + NH3 → RhH2(NH2)(PF3)3", "what": "Oxidative addition in the gas: the metal inserts into the N–H bond of NH3.", "about": "One reaction of two uncharged molecules in the gas. The first is a precursor for atomic layer or chemical vapour deposition, a fragment of one or the product of its earlier exchanges, and the other a co-reactant, etchant, by-product or radical that it may meet. Such reactions run where doses overlap, and are only analogues of those on a surface. The reaction was listed by rule, so the same pair may react faster in another way, and its molecules may never have been made. Each is taken as a monomer, though some, such as BH3 and many of Al's, dimerise. Formulas show which atoms are joined, and no multiple bonds.", "method": {"program": "PySCF 2.15.1, in Gaussian basis sets with density fitting. Elements beyond Kr have scalar-relativistic core potentials, and lighter ones no relativity.", "search": "The learned potential OrbMol-v2 searched each molecule's shapes, conformers and spins. It sought the path from random guesses with the bonds half made, and by drawing the free molecules together, and followed each saddle down on both sides. Isomers of one complex are taken to interconvert freely.", "structures": "The lowest few forms of each molecule and the lowest path's saddles were relaxed in ωB97X-D3(BJ), in def2-TZVP with def2-SVP on C and H. So were that path's intermediates, and the reactants' complex and the deepest one where the potential binds them by over 34 kJ/mol, in one whole spin. That functional also gave the harmonic vibrations (by finite differences), the dipoles, the Mayer bond orders and the Hirshfeld charges, whose free atoms are spherical, spin-restricted Hartree–Fock ones.", "energies": "Single points on those structures in def2-TZVPD, with no counterpoise correction. ωB97M-V is the main method, and each molecule has the spin that is lowest in it. Open shells are unrestricted, and so is a singlet saddle, pair's complex or molecule with a partly filled d shell, where ωB97X-D3(BJ) finds that lower. Those states were tested for stability only in that functional, from which the others start. The d⁰ molecules of Cr, Ru and Os were tested too, unless a doubt says otherwise, but are taken as open shells only where all four functionals prefer that by 8 kJ/mol or more, since exact exchange favours it. Other singlet molecules are restricted and untested. r²SCAN has no exact exchange, and usually puts barriers too low. Spin–orbit coupling is left out, but for the levels of free O, OH and halogen atoms, which are from separate first-order PBE0 runs in our DFT code.", "thermal_terms": "Ideal gases at 1 bar, of rigid rotors with unscaled harmonic vibrations, each in one conformer. The entropy of modes under about 100 cm⁻¹ is damped by Grimme's formula. All the methods share these terms.", "rates": "Transition-state theory from the free reactants over each saddle, with Eckart's tunnelling. That is in series with their meeting, as hard spheres 5 Å across, and with the products' parting, by detailed balance with such a meeting (or for a single product, with its falling apart at kT/h). They're forward rates, in the limit of high pressure, with any complex in a steady state. An error of 10 kJ/mol changes one eightfold at 300 °C. The shared entropies' error can be tenfold too, and isn't in the spread."}, "known_errors": ["Against measurements on small molecules, ωB97M-V missed three of our five marks. Its reaction enthalpies are off by 7 kJ/mol on average (8%) in 27 cases with no transition metal, which passed, and by 20 (24%) in 14 with one, which missed. Its 16 rates of abstraction are off threefold on average, which passed. Its 12 other rates are off twentyfold, and their changes between like cases by 106%, which missed. The worst are its only two of transition metals: Ti(NMe2)4 with NH3 is ten million times too slow, for no known reason, and Fe(CO)4 with H2, which changes spin, 20,000 times too fast. Its 20 activation energies are off by 7 kJ/mol (42%), which missed. In that order CCSD(T), which lacks that Ti case, is off by 6%, 16%, elevenfold, eightfold and 21%. Four more cases have no calculated rate. Nearly all the rates are of silanes and germanes, and none is of Mo, W, Ru, Rh or Ir, nor of an exchange between centres, a silylation, an addition to an oxo or a transfer of O.", "In 47 random cases with a rate, most of them small, a separate search from other random starts gave one over ten times higher in 1 (2%), by 300,000 times, and over ten times lower in 2.", "DFT refines only the potential's lowest saddle for a stage, unless that fails. "], "molecules": {"RhH(PF3)3": {"spin": "singlet", "charges_e": ["Rh -0.06"], "dipole_D": 0.25, "symmetry_number": 2}, "NH3": {"spin": "singlet", "reacting_bonds": ["N–H 1.01 Å, order 1.00"], "charges_e": ["N -0.33"], "dipole_D": 1.7, "symmetry_number": 3}, "RhH2(NH2)(PF3)3": {"search": "This form is from a further search, which tried other starts in this spin. It's 188 kJ/mol under the first search's in ωB97M-V, from which the path was sought.", "spin": "singlet", "other_spins_over_it_kJ_mol": {"triplet": {"ωB97M-V": 187.7, "PW6B95-D3(BJ)": 181.2, "PBE0-D3(BJ)": 181.4, "r²SCAN-D4": 177.5}}, "reacting_bonds": ["Rh–N 2.13 Å, order 0.76", "Rh–H 1.58 Å, order 0.76"], "charges_e": ["Rh +0.12"], "dipole_D": 1.57, "symmetry_number": 1}}, "the_parted_bond_in_the_product": "N–H 2.61 Å, order 0.00", "reaction_enthalpy_at_298_K_kJ_mol": {"ωB97M-V": 84.2, "PW6B95-D3(BJ)": 98.7, "PBE0-D3(BJ)": 84.4, "r²SCAN-D4": 63.6, "range": "35.1 kJ/mol, 42% of their mean size", "signs": "agree"}, "of_which_zero_point_kJ_mol": 1.6, "reaction_entropy_at_298_K_J_mol_K": -156.8, "ωB97M-V_reaction_free_energy_at_1_bar_kJ_mol": {"100 °C": 143.0, "200 °C": 158.8, "300 °C": 174.5, "400 °C": 189.9}, "paths": [{"whole_spin": "singlet", "tries": 128, "path": "The lowest found. A lower one may exist.", "stages": [{"saddle_between": "the reactants' complex and the product, by descents on the potential, whose saddle is like this one", "imaginary_mode_cm-1": "1156i", "enthalpy_over_the_free_reactants_at_298_K_kJ_mol": {"ωB97M-V": 127.2, "PW6B95-D3(BJ)": 136.8, "PBE0-D3(BJ)": 121.3, "r²SCAN-D4": 101.2, "range": "35.6 kJ/mol, 29% of their mean size", "signs": "agree"}, "of_which_zero_point_kJ_mol": -2.6, "entropy_at_298_K_J_mol_K": -146.7, "parting": ["N–H 1.58 Å, order 0.20"], "forming": ["Rh–N 2.14 Å, order 0.73", "Rh–H 1.58 Å, order 0.69"], "charge_on_the_first_reactants_atoms_e": 0.14, "structure_Å": "Rh 0.00 0.00 0.00; F 0.56 2.06 -2.56; P 1.17 1.54 -1.22; F 2.55 1.06 -1.78; F 1.63 2.91 -0.63; F -0.96 0.55 3.08; P 0.20 0.80 2.08; F 0.38 2.33 2.31; F 1.39 0.28 2.95; F -2.45 1.25 -1.68; P -2.08 0.52 -0.36; F -2.84 1.45 0.64; F -3.13 -0.62 -0.43; H -0.27 -0.76 -1.37; N 1.43 -1.55 0.36; H -0.13 -1.45 0.60; H 2.19 -1.14 0.88; H 1.77 -1.83 -0.55"}], "lowest_complexes_found": [{"what": "the reactants' complex", "enthalpy_over_the_free_reactants_at_298_K_kJ_mol": {"ωB97M-V": -89.0, "PW6B95-D3(BJ)": -79.1, "PBE0-D3(BJ)": -87.8, "r²SCAN-D4": -93.4, "range": "14.3 kJ/mol, 16% of their mean size", "signs": "agree"}, "entropy_at_298_K_J_mol_K": -156.1, "parting": ["N–H 1.01 Å, order 0.96"], "forming": ["Rh–N 2.21 Å, order 0.42", "Rh–H 2.75 Å, order 0.00"], "charge_on_the_first_reactants_atoms_e": -0.22}]}], "rates": {"°C": [100, 200, 300, 400], "log10_rate_constant_cm3_per_molecule_and_s": {"ωB97M-V": [-31.5, -27.7, -25.2, -23.3], "PW6B95-D3(BJ)": [-32.8, -28.8, -26.0, -24.1], "PBE0-D3(BJ)": [-30.7, -27.0, -24.6, -22.9], "r²SCAN-D4": [-27.8, -24.8, -22.8, -21.3], "range": [5.0, 4.0, 3.2, 2.8]}, "ωB97M-V_log10_chance_per_collision": [-22.2, -18.5, -16.0, -14.2], "ωB97M-V_limited_at_300_°C_by": "a saddle", "ωB97M-V_tunnelling_factor_at_the_highest_saddle": [2.5, 1.7, 1.5, 1.3]}, "doubts": ["A single product has to lose its energy in collisions, so at a reactor's low pressure the rate can be far lower, or the product may fall apart in another way.", "Some of these results are doubtful; see the notes after them."], "notes_on_the_results": {"doubts": ["In ωB97X-D3(BJ) RhH2(NH2)(PF3)3 has a singlet form at least 74 kJ/mol lower, in which a new P–N bond has formed, so it may not last."]}, "run_times": ["search over shapes, conformers and spins, with the learned potential OrbMol-v2, 3 runs (4 to 18 atoms): 12 to 101 s each on 4 vCPUs (AMD EPYC).", "ωB97X-D3(BJ) relaxations and vibrations, and single points in four functionals, in PySCF, 3 runs (14 to 18 atoms): 2,418 to 10,020 s each on 32 vCPUs (AMD EPYC, Intel Xeon).", "ωB97X-D3(BJ) relaxations and vibrations, and single points in four functionals, in PySCF (4 atoms): 16 s on 4 vCPUs (AMD EPYC).", "search for a reaction's path, with the learned potential OrbMol-v2, 4 runs (18 atoms): 475 to 1,082 s each on 16 vCPUs (AMD EPYC).", "ωB97X-D3(BJ) saddle search and vibrations, and single points in four functionals, in PySCF (18 atoms): 1,693 s on 32 vCPUs (AMD EPYC).", "ωB97X-D3(BJ) relaxation of a complex, its vibrations, and single points in four functionals, in PySCF (18 atoms): 3,037 s on 32 vCPUs (AMD EPYC)."]}